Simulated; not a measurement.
{"material": "Im-3m Nb(100) on Fm-3m MgO(100)", "family": "metals on semiconductors and insulators", "design": {"substrate": "MgO", "film": "Nb", "fit": 1}, "method": "One abrupt interface between two stoichiometric slabs in vacuum, at 0 K, with the film strained to the substrate. Indices are on the axes of each space group's standard setting. Each crystal was relaxed beforehand in r²SCAN+rVV10 in VASP. The learned potential PET-MAD ranked its faces and endings, and with D3 chose the arrangement, and but for magnetic metals and some other magnets set the film's thinning and inner displacements and each slab's far face, which DFT holds as they are. r²SCAN+rVV10 in our DFT code (PAW, 480 eV, dipole correction) relaxed up to 6 Å on each side of the interface, and the same atoms of each slab alone, for up to three pairs of endings. The values are those of the pair with the highest work of separation less the cost of its two cuts, which is the potential's less what the bare slabs gain in DFT. Band edges are those of the unstrained bulk crystals in HSE06, plus any spin–orbit shift from r²SCAN in VASP, lined up by the atoms' potentials in each slab's middle, and followed to the interface along any field there.", "check_against_measurements": {"summary": "The barriers were compared with published measurements on 249 pairs, whatever face was measured and with a pair's two barriers related by its measured gap, and were 0.45 eV off for electrons and 0.53 for holes (root mean square), with the largest misses on wide gaps. Their differences between two substrates under one metal beat predicting none, though for electrons only narrowly without the gaps of over 5 eV, but those between two metals on one substrate didn't: they were 0.44 eV off against 0.38, though 70% of those measured at 0.2 eV or more had the right sign. The works were compared with those of 62 pairs, mostly from liquid drops on ceramics or glass and then raised by 28% (the median by which the solid metals' calculated surface energies exceed their liquids' measured surface tensions), and were 0.76 J/m² too high on average, most of all on nitrides, SiC and diamond, and their differences were worse than predicting none (1.04 against 0.54 J/m²). The dipole is unchecked. Where two metals' barriers were calculated to differ by 0.65 eV or more, the measured difference was typically a third of that, so a ranking of metals is the calculation's, and may not hold in real contacts. The 25 electron barriers that were calculated at 0.6 eV or less, with 1.5 eV or more for holes, were 0.5 eV too low on average. About a fifth of the library was added after this comparison: most of its magnets, ordered alloys and semimetals, every crystal of over 24 atoms, and those with Pr, Nd or a noble gas. Eleven electron barriers with those metals, seven of them Cr's, were then 0.77 eV off, or 0.43 without Cr on BN, which was 2.2 eV too low. Three more were stopped unfinished.", "properties": {"electron barrier": {"bar": "missed, with an error in a change of substrate of 0.63 eV, against a bar of 0.40 and 1.31 for predicting no change", "least_change_taken_as_resolved": "0.65 eV"}, "hole barrier": {"bar": "missed, with an error in a change of substrate of 0.80 eV, against a bar of 0.40 and 1.71 for predicting no change", "least_change_taken_as_resolved": "0.8 eV"}}, "failed": {"a barrier's change between two metals on one substrate": "an error of 0.44 eV, against a bar of 0.40 and 0.38 for predicting no change", "work of separation": "an error in a change of 1.04 J/m², against a bar of 0.45 and 0.54 for predicting no change"}}, "known_limit": "Against measurements of liquid metals on crystals with a gap, this method's works of separation did worse than predicting no change. They are those of ideal, clean faces, and can be many times the measured ones, above all on diamond, SiC and nitrides. Our DFT code often warns that a k-mesh, which is shifted off Γ, lacks the crystal's symmetry. For 107 bulk crystals with that warning, the HSE06 gaps were within 0.1 eV of VASP's. Its effect on the slabs is untested.", "warnings": ["Nothing tests how far the two crystals would react in time, or whether this interface could be grown. Other faces, endings or oxygen contents can give very different values."], "substrate": {"formula": "MgO", "space_group": "Fm-3m", "lattice_lengths_A": [4.185, 4.185, 4.185], "face": "(100)", "cells_in_the_ending": 1, "outer_planes_before_relaxing": "MgO, MgO at 2.1 Å", "on_the_relaxed_bare_face": "each element's outermost atom lies at a depth of 0.0 Å for O and 0.0 Å for Mg", "hse06_gap_eV": 6.69, "r2scan_rvv10_gap_without_spin_orbit_coupling_eV": 5.78, "spin_orbit_coupling_included": false, "bare_ionisation_energy_eV": 6.3, "bare_electron_affinity_eV": -0.39}, "film": {"formula": "Nb", "space_group": "Im-3m", "lattice_lengths_A": [3.294, 3.294, 3.294], "face": "(100)", "cells_in_the_ending": 1, "outer_planes_before_relaxing": "Nb, Nb at 1.6 Å", "note": "The lattice lengths are the unstrained crystal's, and the bare levels the strained film's.", "bare_work_function_eV": 3.62}, "fit": "4 cells of Nb(100) on 5 of MgO(100), with [010] along [01-3], in 43.8 Å² and 118 atoms; the film is strained by +0.4% and +0.4% in the plane and −0.4% along its normal", "values": {"electron_barrier_eV": 2.05, "hole_barrier_eV": 4.64, "work_of_separation_J_per_m2": 1.12, "shortest_distance_across_A": 2.44, "interface_dipole_eV": 1.96}, "standard_errors": {}, "definitions": {"electron_barrier_eV": "The substrate's conduction edge less the Fermi level.", "hole_barrier_eV": "The Fermi level less the substrate's valence edge.", "work_of_separation_J_per_m2": "The energy to part the interface into two relaxed slabs, with the film still strained.", "shortest_distance_across_A": "The shortest distance between an atom of the substrate and one of the film.", "interface_dipole_eV": "How far joining raises the film's levels against the substrate's, from where a common vacuum level puts them."}, "search": ["the learned potential PET-MAD, with D3's dispersion, relaxed 32 placings, and has a work of separation of 1.38 J/m² for this one", "MgO ends, before relaxing and in one cell of its face, in MgO, MgO at 2.1 Å"], "other_endings": [], "bonding": "shortest distance across 2.44 Å (Nb–O, the film's atom first); contacts within 1.17 times their covalent radii and 0.7 Å of both atoms' shortest: Nb–O 9.1 per nm² at 2.44 Å, Nb–Mg 18.3 per nm² at 2.85–3.13 Å", "structure": {"cell_A": [[2.959, 5.918, 0.0], [-5.918, 2.959, 0.0], [0.0, 0.0, 43.2]], "symbols": "Mg O Mg O Mg O Mg O Mg O Mg O Mg O Mg O Mg O Mg O Mg O Mg O Mg O Mg O Mg O Mg O Mg O Mg O Mg O Mg O Mg O Mg O Mg O Mg O Mg O Mg O Mg O Mg O Mg O Mg O Mg O Mg O Mg O Mg O Mg O Mg O Mg O Mg O Mg O Mg O Mg O Mg O Mg O Mg O Mg O Nb Nb Nb Nb Nb Nb Nb Nb Nb Nb Nb Nb Nb Nb Nb Nb Nb Nb Nb Nb Nb Nb Nb Nb Nb Nb Nb Nb", "substrate_atoms": 90, "positions_from_the_learned_potential_A": [[-2.96, 2.96, 7.21], [-1.48, 4.44, 7.19], [-1.48, 4.44, 9.3], [-2.96, 2.96, 9.32], [-0.0, 5.92, 11.39], [-1.48, 4.44, 11.41], [-1.48, 4.44, 13.49], [-2.96, 5.92, 13.49], [-2.96, 2.96, 15.58], [-1.48, 4.44, 15.58], [-1.48, 4.44, 17.68], [-0.0, 2.96, 17.68], [-2.95, 2.96, 19.77], [-1.48, 4.45, 19.76], [-1.47, 4.46, 21.87], [-2.93, 2.95, 21.85], [-2.94, 3.01, 23.94], [-1.52, 4.48, 24.0], [-2.96, 5.92, 7.21], [-1.48, 7.4, 7.19], [-1.48, 7.4, 9.3], [-2.96, 5.92, 9.32], [-2.96, 2.96, 11.39], [-1.48, 7.4, 11.41], [-1.48, 7.4, 13.49], [-2.96, 8.88, 13.49], [-2.96, 5.92, 15.58], [-1.48, 7.4, 15.58], [-1.48, 7.4, 17.68], [-0.0, 5.92, 17.68], [-2.96, 5.93, 19.77], [-1.47, 7.4, 19.76], [-1.45, 7.39, 21.87], [-2.95, 5.94, 21.85], [-3.0, 5.94, 23.94], [-1.43, 7.45, 24.01], [2.96, 5.92, 7.21], [-4.44, 4.44, 7.19], [-4.44, 4.44, 9.3], [2.96, 5.92, 9.32], [-2.96, 5.92, 11.39], [-4.44, 4.44, 11.41], [-4.44, 4.44, 13.49], [0.0, 2.96, 13.49], [0.0, 0.0, 15.58], [-4.44, 4.44, 15.58], [-4.44, 4.44, 17.68], [-2.96, 2.96, 17.68], [-2.96, 8.87, 19.77], [-4.44, 4.44, 19.76], [-4.44, 4.44, 21.82], [-2.97, 8.85, 21.85], [-5.86, 2.94, 23.94], [-4.43, 4.44, 23.8], [-0.0, 2.96, 7.21], [1.48, 4.44, 7.19], [1.48, 4.44, 9.3], [-0.0, 2.96, 9.32], [2.96, 5.92, 11.39], [1.48, 4.44, 11.41], [1.48, 4.44, 13.49], [0.0, 5.92, 13.49], [0.0, 2.96, 15.58], [1.48, 4.44, 15.58], [1.48, 4.44, 17.68], [-2.96, 5.92, 17.68], [-0.01, 2.96, 19.77], [1.48, 4.44, 19.76], [1.46, 4.44, 21.87], [-0.02, 2.97, 21.85], [-0.02, 2.91, 23.94], [1.44, 4.39, 24.01], [-0.0, 5.92, 7.21], [-1.48, 1.48, 7.19], [-1.48, 1.48, 9.3], [-0.0, 5.92, 9.32], [-0.0, 2.96, 11.39], [-1.48, 1.48, 11.41], [-1.48, 1.48, 13.49], [-2.96, 2.96, 13.49], [0.0, 5.92, 15.58], [-1.48, 1.48, 15.58], [-1.48, 1.48, 17.68], [2.96, 5.92, 17.68], [0.0, 5.92, 19.77], [-1.48, 1.47, 19.76], [-1.48, 1.46, 21.87], [0.0, 5.92, 21.89], [0.01, 5.92, 24.19], [-1.42, 1.44, 24.01], [-2.21, 5.18, 36.01], [-2.95, 7.4, 34.55], [0.76, 3.71, 32.9], [-2.94, 7.4, 31.24], [0.83, 3.73, 29.62], [-2.95, 7.4, 28.0], [1.15, 3.83, 26.35], [-3.69, 2.22, 36.01], [-4.43, 4.44, 34.55], [-0.72, 0.75, 32.9], [-4.42, 4.44, 31.24], [-0.76, 0.81, 29.62], [-4.43, 4.43, 27.93], [-0.87, 1.15, 26.36], [0.75, 3.7, 36.01], [0.01, 5.92, 34.55], [-2.2, 5.18, 32.9], [0.02, 5.92, 31.24], [-2.18, 5.1, 29.62], [0.01, 5.92, 27.79], [-2.08, 4.77, 26.36], [-0.73, 0.74, 36.01], [-1.47, 2.96, 34.55], [-3.68, 2.23, 32.9], [-1.46, 2.96, 31.24], [-3.76, 2.19, 29.62], [-1.47, 2.96, 28.02], [-4.09, 2.08, 26.36]], "relaxed_positions_A": [[-2.96, 2.96, 7.21], [-1.48, 4.44, 7.19], [-1.48, 4.44, 9.3], [-2.96, 2.96, 9.32], [-0.0, 5.92, 11.39], [-1.48, 4.44, 11.41], [-1.48, 4.44, 13.49], [-2.96, 5.92, 13.49], [-2.96, 2.96, 15.58], [-1.48, 4.44, 15.58], [-1.48, 4.44, 17.68], [0.0, 2.96, 17.68], [-2.95, 2.96, 19.77], [-1.48, 4.45, 19.77], [-1.48, 4.46, 21.88], [-2.93, 2.95, 21.87], [-2.93, 3.01, 23.94], [-1.53, 4.48, 24.04], [-2.96, 5.92, 7.21], [-1.48, 7.4, 7.19], [-1.48, 7.4, 9.3], [-2.96, 5.92, 9.32], [-2.96, 2.96, 11.39], [-1.48, 7.4, 11.41], [-1.48, 7.4, 13.49], [-2.96, 8.88, 13.49], [-2.96, 5.92, 15.58], [-1.48, 7.4, 15.58], [-1.48, 7.4, 17.68], [0.0, 5.92, 17.68], [-2.96, 5.93, 19.77], [-1.47, 7.4, 19.77], [-1.45, 7.4, 21.88], [-2.95, 5.95, 21.87], [-3.0, 5.94, 23.94], [-1.43, 7.45, 24.04], [2.96, 5.92, 7.21], [-4.44, 4.44, 7.19], [-4.44, 4.44, 9.3], [2.96, 5.92, 9.32], [-2.96, 5.92, 11.39], [-4.44, 4.44, 11.41], [-4.44, 4.44, 13.49], [0.0, 2.96, 13.49], [0.0, 0.0, 15.58], [-4.44, 4.44, 15.58], [-4.44, 4.44, 17.68], [-2.96, 2.96, 17.68], [-2.96, 8.87, 19.77], [-4.44, 4.44, 19.78], [-4.44, 4.44, 21.85], [-2.97, 8.85, 21.87], [-5.87, 2.94, 23.95], [-4.44, 4.44, 23.83], [-0.0, 2.96, 7.21], [1.48, 4.44, 7.19], [1.48, 4.44, 9.3], [-0.0, 2.96, 9.32], [2.96, 5.92, 11.39], [1.48, 4.44, 11.41], [1.48, 4.44, 13.49], [0.0, 5.92, 13.49], [0.0, 2.96, 15.58], [1.48, 4.44, 15.58], [1.48, 4.44, 17.68], [-2.96, 5.92, 17.68], [-0.01, 2.96, 19.77], [1.47, 4.44, 19.77], [1.46, 4.44, 21.88], [-0.03, 2.97, 21.87], [-0.02, 2.91, 23.94], [1.44, 4.39, 24.04], [-0.0, 5.92, 7.21], [-1.48, 1.48, 7.19], [-1.48, 1.48, 9.3], [-0.0, 5.92, 9.32], [-0.0, 2.96, 11.39], [-1.48, 1.48, 11.41], [-1.48, 1.48, 13.49], [-2.96, 2.96, 13.49], [0.0, 5.92, 15.58], [-1.48, 1.48, 15.58], [-1.48, 1.48, 17.68], [2.96, 5.92, 17.68], [0.0, 5.92, 19.77], [-1.48, 1.47, 19.77], [-1.48, 1.46, 21.88], [0.0, 5.92, 21.9], [0.0, 5.92, 24.17], [-1.43, 1.44, 24.04], [-2.22, 5.17, 36.03], [-2.95, 7.4, 34.58], [0.75, 3.7, 32.92], [-2.95, 7.4, 31.27], [0.79, 3.72, 29.65], [-2.96, 7.4, 28.04], [1.15, 3.81, 26.39], [-3.7, 2.21, 36.03], [-4.43, 4.44, 34.58], [-0.73, 0.74, 32.92], [-4.43, 4.44, 31.27], [-0.75, 0.79, 29.65], [-4.43, 4.44, 27.97], [-0.85, 1.14, 26.39], [0.74, 3.69, 36.03], [0.01, 5.92, 34.58], [-2.21, 5.18, 32.92], [0.01, 5.92, 31.27], [-2.2, 5.13, 29.65], [0.0, 5.92, 27.87], [-2.1, 4.77, 26.39], [-0.74, 0.73, 36.03], [-1.47, 2.96, 34.58], [-3.69, 2.22, 32.92], [-1.47, 2.96, 31.27], [-3.74, 2.21, 29.65], [-1.48, 2.96, 28.04], [-4.1, 2.1, 26.39]], "largest_force_eV_per_A": 0.025}, "run_times": ["structure search with the learned potential PET-MAD and D3 (118 atoms): 157 s on 16 vCPUs (AMD EPYC).", "r²SCAN+rVV10 potentials and edges of a bulk crystal in our DFT code (2 atoms): 6 s on 16 vCPUs (Intel Xeon).", "HSE06 band edges of a bulk crystal in our DFT code (2 atoms): 4 s on 16 vCPUs (AMD EPYC).", "r²SCAN+rVV10 relaxation of a slab in our DFT code, 3 runs (28 to 118 atoms): 24 to 367 s each on 16 vCPUs (AMD EPYC, Intel Xeon).", "r²SCAN+rVV10 single point of a slab in our DFT code, 3 runs (28 to 118 atoms): 14 to 266 s each on 16 vCPUs (AMD EPYC)."]}